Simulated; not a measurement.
{"formula": "Mn5Ge3B", "space_group": "P6_3/mcm", "property": "Bader charges", "method": {"name": "r²SCAN, with Bader's analysis of the density", "program": "our DFT code", "known_error": "In our tests on over 100 crystals, our DFT code's and VASP's mean charges of an element differed by 0.01 e in the median, and by about 0.3 e at most, in perchlorates, where our DFT code's match a calculation with all the electrons."}, "notes": ["Sites are numbered by element in the order of the structure's list, and are given only where an element's atoms differ by 0.05 e or more.", "A Bader charge is not an oxidation state: in a salt it's usually smaller, and in an alloy it also counts how the atoms share the space.", "Our own script averages the atoms' charges, and gives any maximum of the density on a bond between two like atoms of a non-metal or metalloid to those atoms.", "Electrons between the atoms, as in an electride, count as an atom's unless the density has a maximum there.", "The remaining notes are on the crystal's structure and ground state.", "r²SCAN can give a metal moments that are too large, or that the real one lacks, and can choose the wrong order."], "structure": {"cell": {"a": 7.203, "c": 4.967}, "sites": [["Mn", "4d", "1/3", "2/3", 0], ["Mn", "6g", 0.2382, 0, 0.25], ["Ge", "6g", 0.5979, 0, 0.25], ["B", "2b", 0, 0, 0]], "relaxed_in": "r²SCAN", "starting_structure": "a guess, made by putting other elements into another crystal's structure, and relaxing or resizing it with learned potentials"}, "values": {"mean_charges_e": {"Mn": 0.54, "Ge": -0.64, "B": -0.81}, "charges_of_unlike_sites_e": {"Mn1": 0.38, "Mn2": 0.65}, "mean_basin_volumes_Å3": {"Mn": 10.7, "Ge": 16.2, "B": 9.5}}, "ground_state": {"method": "r²SCAN", "program": "our DFT code", "energy_above_hull_meV_per_atom": 60, "magnetic_order": "ferromagnetic"}, "run_times": {"this_property": ["Our DFT code, r²SCAN single point with Bader charges (18 atoms, 490 k-points, spin-polarised): 45 s on 16 vCPUs (AMD EPYC)."]}}